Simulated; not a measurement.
{"material": "P2₁/c La₂SiO₅(010) on Pa-3 MgSe₂(100)", "family": "junctions of semiconductors and insulators", "design": {"substrate": "MgSe2", "film": "La2SiO5", "fit": 1}, "method": "One abrupt interface between two stoichiometric slabs in vacuum, at 0 K, with the film strained to the substrate. Indices are on the axes of each space group's standard setting. Each crystal was relaxed beforehand in r²SCAN+rVV10 in VASP. The learned potential PET-MAD ranked its faces and endings, and with D3 chose the arrangement, and but for magnetic metals and some other magnets set the film's thinning and inner displacements and each slab's far face, which DFT holds as they are. r²SCAN+rVV10 in our DFT code (PAW, 480 eV, dipole correction) relaxed up to 6 Å on each side of the interface, and the same atoms of each slab alone, for up to three pairs of endings. The values are those of the pair with the highest work of separation less the cost of its two cuts, which is the potential's less what the bare slabs gain in DFT. Band edges are those of the unstrained bulk crystals in HSE06, plus any spin–orbit shift from r²SCAN in VASP, lined up by the atoms' potentials in each slab's middle, and followed to the interface along any field there.", "check_against_measurements": {"summary": "The valence offsets were compared with published measurements on 103 pairs, whatever face was measured, and the conduction offsets on 40, many of them derived from measured gaps. They were 0.91 and 0.93 eV off (root mean square). Half of the valence offsets were within 0.38 eV, but 19 missed by over 1 eV, and the worst by 3.9 eV. Sorted afterwards, those with a face that is said to be made neutral by a partly filled plane, or with a warning of a field, did no better than predicting no change, and those with a gap of over 6 eV were about 1.2 eV off. The work and the dipole are unchecked. About a fifth of the library was added after this comparison: most of its magnets, ordered alloys and semimetals, every crystal of over 24 atoms, and those with Pr, Nd or a noble gas.", "properties": {"valence offset": {"bar": "missed, with a mean error in a change of 0.92 eV, against a bar of 0.35 and 1.76 for predicting no change", "least_change_taken_as_resolved": "0.95 eV"}, "conduction offset": {"bar": "missed, with a mean error in a change of 0.70 eV, against a bar of 0.35 and 1.42 for predicting no change", "least_change_taken_as_resolved": "0.95 eV"}}}, "warnings": ["Only those faces of La₂SiO₅ that have small cells were tried, so it may have one of lower energy.", "Nothing tests how far the two crystals would react in time, or whether this interface could be grown. Other faces, endings or oxygen contents can give very different values."], "substrate": {"formula": "MgSe2", "space_group": "Pa-3", "lattice_lengths_A": [6.441, 6.441, 6.441], "face": "(100)", "cells_in_the_ending": 1, "outer_planes_before_relaxing": "Se₂, Mg₂ at 0.7 Å, Se₂ at 1.4 Å", "on_the_relaxed_bare_face": "each element's outermost atom lies at a depth of 0.0 Å for Se and 0.9 Å for Mg", "hse06_gap_eV": 2.67, "r2scan_rvv10_gap_without_spin_orbit_coupling_eV": 2.09, "spin_orbit_coupling_included": true, "bare_ionisation_energy_eV": 5.95, "bare_electron_affinity_eV": 3.29}, "film": {"formula": "La2SiO5", "space_group": "P2_1/c", "lattice_lengths_A": [9.279, 7.502, 7.012], "face": "(010)", "cells_in_the_ending": 1, "outer_planes_before_relaxing": "O, La₂O₂ at 0.8 Å, SiO at 1.3 Å, O at 1.6 Å", "on_the_relaxed_bare_face": "each element's outermost atom lies at a depth of 0.0 Å for O, 0.9 Å for La and 1.2 Å for Si", "note": "The lattice lengths are the unstrained crystal's, and the bare levels the strained film's.", "hse06_gap_eV": 6.24, "r2scan_rvv10_gap_without_spin_orbit_coupling_eV": 5.07, "spin_orbit_coupling_included": true, "bare_ionisation_energy_eV": 6.89, "bare_electron_affinity_eV": 0.65}, "fit": "2 cells of La₂SiO₅(010) on 3 of MgSe₂(100), with [100] along [011], in 124.5 Å² and 268 atoms; the film is strained by +2.9% and −1.9% in the plane and −0.5% along its normal", "values": {"valence_offset_eV": -1.92, "conduction_offset_eV": 1.66, "work_of_separation_J_per_m2": 0.7, "shortest_distance_across_A": 1.95, "interface_dipole_eV": -0.98, "alignment": "straddling (type I), with the lower conduction edge in MgSe₂ and the higher valence edge in MgSe₂"}, "standard_errors": {}, "definitions": {"valence_offset_eV": "The film's valence edge less the substrate's.", "conduction_offset_eV": "The film's conduction edge less the substrate's.", "work_of_separation_J_per_m2": "The energy to part the interface into two relaxed slabs, with the film still strained.", "shortest_distance_across_A": "The shortest distance between an atom of the substrate and one of the film.", "interface_dipole_eV": "How far joining raises the film's levels against the substrate's, from where a common vacuum level puts them."}, "search": ["the learned potential PET-MAD, with D3's dispersion, relaxed 32 placings, and has a work of separation of 0.76 J/m² for this one", "MgSe₂ ends, before relaxing and in one cell of its face, in Se₂, Mg₂ at 0.7 Å, Se₂ at 1.4 Å", "La₂SiO₅ ends, before relaxing and in one cell of its face, in O, La₂O₂ at 0.8 Å, SiO at 1.3 Å, O at 1.6 Å"], "other_endings": [], "bonding": "shortest distance across 1.95 Å (O–Mg, the film's atom first); contacts within 1.17 times their covalent radii and 0.7 Å of both atoms' shortest: O–Mg 2.4 per nm² at 1.95–2.04 Å, La–Se 5.6 per nm² at 3.00–3.79 Å, La–Mg 1.6 per nm² at 3.87–3.92 Å", "structure": {"cell_A": [[6.441, 6.441, 0.0], [-12.882, 6.441, 0.0], [0.0, 0.0, 51.2]], "symbols": "Se Se Mg Mg Se Se Se Se Mg Mg Se Se Se Se Mg Mg Se Se Se Se Mg Mg Se Se Se Se Mg Mg Se Se Se Se Mg Mg Se Se Se Se Mg Mg Se Se Se Se Mg Mg Se Se Se Se Mg Mg Se Se Se Se Mg Mg Se Se Se Se Mg Mg Se Se Se Se Mg Mg Se Se Se Se Mg Mg Se Se Se Se Mg Mg Se Se Se Se Mg Mg Se Se Se Se Mg Mg Se Se Se Se Mg Mg Se Se Se Se Mg Mg Se Se O La O O La Si O O O O Si La O O La O O La O O La Si O O O O Si La O O La O O La O O La Si O O O O Si La O O La O O La O O La Si O O O O Si La O O La O O La O O La Si O O O O Si La O O La O O La O O La Si O O O O Si La O O La O O La O O La Si O O O O Si La O O La O O La O O La Si O O O O Si La O O La O O La O O La Si O O O O Si La O O La O O La O O La Si O O O O Si La O O La O", "substrate_atoms": 108, "positions_from_the_learned_potential_A": [[-2.51, 10.47, 6.84], [-0.71, 7.25, 6.85], [-6.56, 9.69, 7.77], [-3.1, 6.47, 7.77], [-3.91, 9.05, 8.16], [-5.75, 12.27, 8.17], [-8.95, 5.73, 10.2], [-0.71, 8.95, 10.2], [-6.41, 6.42, 10.79], [-3.26, 9.64, 10.79], [-3.91, 7.13, 11.52], [-5.76, 10.35, 11.52], [-2.53, 10.35, 13.37], [-0.69, 7.13, 13.37], [-6.44, 9.66, 14.05], [-3.22, 6.44, 14.05], [-3.91, 8.98, 14.74], [-5.76, 12.2, 14.74], [-8.98, 5.76, 16.59], [-0.69, 8.98, 16.59], [-6.44, 6.44, 17.27], [-3.22, 9.66, 17.27], [-3.91, 7.13, 17.96], [-5.76, 10.35, 17.96], [-2.52, 10.3, 19.85], [-0.72, 7.2, 19.79], [-6.39, 9.56, 20.5], [-3.31, 6.47, 20.52], [-3.86, 8.96, 21.3], [-5.78, 12.17, 21.06], [-9.05, 5.9, 23.15], [-0.72, 9.03, 23.29], [-6.6, 6.34, 24.35], [-2.97, 9.87, 24.4], [-3.97, 7.2, 24.59], [-5.65, 10.6, 24.02], [3.93, 4.03, 6.84], [-7.15, 7.25, 6.85], [-0.12, 3.25, 7.77], [-9.54, 6.47, 7.77], [2.53, 2.61, 8.16], [0.69, 5.83, 8.17], [3.93, 5.73, 10.2], [-7.15, 8.95, 10.2], [-6.41, 12.86, 10.79], [3.18, 3.2, 10.79], [-10.35, 7.13, 11.52], [0.69, 3.91, 11.52], [3.91, 3.91, 13.37], [-7.13, 7.13, 13.37], [0.0, 3.22, 14.05], [-9.66, 6.44, 14.05], [2.53, 2.53, 14.74], [0.69, 5.76, 14.74], [3.91, 5.76, 16.59], [-7.13, 8.98, 16.59], [0.0, 0.0, 17.27], [3.22, 3.22, 17.27], [-10.35, 7.13, 17.96], [0.69, 3.91, 17.96], [-8.92, 10.33, 19.79], [-7.12, 7.08, 19.89], [-0.1, 3.22, 20.37], [-9.63, 6.38, 20.49], [2.47, 2.49, 21.0], [0.71, 5.69, 20.93], [3.89, 5.75, 23.04], [-7.25, 8.9, 23.45], [-0.03, 0.17, 23.37], [3.01, 3.27, 23.38], [-10.53, 7.26, 24.49], [0.7, 4.03, 24.34], [-2.51, 4.03, 6.84], [-0.71, 0.81, 6.85], [-0.12, 9.69, 7.77], [3.34, 6.47, 7.77], [-3.91, 2.61, 8.16], [-5.75, 5.83, 8.17], [-2.51, 5.73, 10.2], [-0.71, 2.51, 10.2], [0.03, 6.42, 10.79], [-3.26, 3.2, 10.79], [2.53, 7.13, 11.52], [-5.76, 3.91, 11.52], [-2.53, 3.91, 13.37], [-0.69, 0.69, 13.37], [-6.44, 3.22, 14.05], [3.22, 6.44, 14.05], [-3.91, 2.53, 14.74], [-5.76, 5.76, 14.74], [-2.53, 5.76, 16.59], [-0.69, 2.53, 16.59], [0.0, 6.44, 17.27], [-3.22, 3.22, 17.27], [2.53, 7.13, 17.96], [-5.76, 3.91, 17.96], [-2.61, 3.97, 19.79], [-0.72, 0.69, 19.72], [-6.39, 3.26, 20.58], [3.24, 6.47, 20.47], [-3.84, 2.56, 21.29], [-5.79, 5.76, 21.37], [-2.65, 5.77, 23.2], [-0.66, 2.68, 22.92], [-0.07, 6.37, 23.25], [-3.03, 3.19, 23.98], [2.3, 7.26, 23.96], [-5.66, 3.73, 24.78], [-5.48, 6.59, 44.36], [-5.12, 4.51, 43.31], [2.15, 5.74, 43.6], [0.39, 8.85, 43.56], [-1.9, 9.06, 43.49], [-5.14, 7.63, 43.21], [-7.43, 4.78, 43.07], [-2.95, 3.43, 42.76], [-4.26, 6.7, 42.14], [0.09, 5.02, 42.22], [-2.05, 2.26, 42.05], [1.03, 7.32, 41.91], [-1.49, 7.65, 41.77], [-2.92, 10.57, 41.66], [-2.27, 5.36, 41.36], [-1.38, 2.9, 40.71], [-4.63, 4.51, 40.75], [-5.54, 7.01, 40.02], [0.35, 8.9, 39.89], [1.73, 6.0, 39.85], [-2.24, 9.03, 39.84], [-5.23, 3.77, 39.46], [-3.18, 6.75, 39.41], [-1.25, 5.06, 39.14], [-6.05, 4.9, 38.6], [-4.14, 3.19, 38.35], [-2.13, 6.15, 38.31], [1.34, 7.38, 37.94], [-2.64, 10.39, 37.96], [-1.21, 7.44, 37.91], [-1.76, 2.95, 37.74], [-2.78, 5.47, 37.01], [-6.0, 7.08, 37.03], [-4.98, 4.56, 36.3], [2.01, 5.83, 36.13], [0.58, 8.78, 36.08], [-1.88, 8.99, 36.1], [-5.35, 7.76, 35.73], [-7.37, 4.79, 35.69], [-2.83, 3.29, 35.45], [-4.5, 6.65, 34.87], [0.03, 5.14, 34.62], [-1.98, 2.18, 34.58], [0.98, 7.39, 34.21], [-1.48, 7.6, 34.23], [-2.91, 10.56, 34.17], [-2.36, 5.39, 34.01], [-1.33, 2.87, 33.28], [-4.55, 4.47, 33.3], [-5.58, 7.0, 32.57], [0.32, 8.95, 32.4], [1.74, 5.99, 32.35], [-2.24, 9.0, 32.37], [-5.2, 3.79, 32.0], [-3.19, 6.76, 31.96], [-1.29, 5.04, 31.71], [-6.09, 4.89, 31.17], [-4.14, 3.21, 30.91], [-2.11, 6.18, 30.86], [1.36, 7.37, 30.46], [-2.64, 10.41, 30.51], [-1.23, 7.49, 30.46], [-1.77, 2.99, 30.26], [-2.71, 5.47, 29.56], [-5.99, 7.1, 29.62], [-5.05, 4.58, 28.94], [1.97, 5.81, 28.69], [0.6, 8.76, 28.61], [-1.86, 8.99, 28.52], [-5.28, 7.73, 28.31], [-7.46, 4.8, 28.15], [-3.03, 3.37, 28.13], [-4.41, 6.54, 27.63], [-0.03, 5.12, 27.33], [-2.26, 2.33, 27.11], [0.98, 7.32, 26.82], [-1.33, 7.55, 26.83], [-2.83, 10.6, 26.3], [-2.32, 5.54, 26.81], [-2.18, 3.22, 25.76], [0.96, 3.37, 44.36], [-11.56, 7.74, 43.31], [-4.29, 8.96, 43.6], [-6.05, 12.07, 43.56], [4.54, 5.84, 43.49], [1.3, 4.41, 43.21], [-0.99, 1.56, 43.07], [-9.39, 6.65, 42.76], [2.18, 3.48, 42.14], [-6.35, 8.24, 42.22], [-8.49, 5.48, 42.05], [-5.42, 10.54, 41.91], [-7.93, 10.87, 41.77], [3.52, 7.35, 41.66], [-8.71, 8.58, 41.36], [-7.82, 6.12, 40.71], [-11.07, 7.73, 40.75], [0.9, 3.79, 40.02], [-6.09, 12.12, 39.89], [-4.71, 9.22, 39.85], [4.2, 5.81, 39.84], [-11.67, 6.99, 39.46], [3.26, 3.53, 39.41], [-7.69, 8.28, 39.14], [0.39, 1.68, 38.6], [-10.59, 6.41, 38.35], [-8.57, 9.37, 38.31], [-5.1, 10.6, 37.94], [3.8, 7.17, 37.96], [-7.65, 10.66, 37.91], [-8.2, 6.17, 37.74], [-9.22, 8.69, 37.01], [0.44, 3.86, 37.03], [-11.42, 7.78, 36.3], [-4.43, 9.05, 36.13], [-5.86, 12.0, 36.08], [4.57, 5.77, 36.1], [1.09, 4.54, 35.73], [-0.93, 1.57, 35.69], [-9.27, 6.51, 35.45], [1.94, 3.43, 34.87], [-6.41, 8.36, 34.62], [-8.42, 5.4, 34.58], [-5.46, 10.61, 34.21], [-7.92, 10.82, 34.23], [3.53, 7.34, 34.17], [-8.8, 8.61, 34.01], [-7.77, 6.09, 33.28], [-10.99, 7.7, 33.3], [0.86, 3.78, 32.57], [-6.13, 12.17, 32.4], [-4.7, 9.21, 32.35], [4.2, 5.78, 32.37], [-11.65, 7.01, 32.0], [3.25, 3.54, 31.96], [-7.73, 8.26, 31.71], [0.35, 1.66, 31.17], [-10.58, 6.42, 30.91], [-8.56, 9.37, 30.84], [-5.11, 10.6, 30.51], [3.82, 7.2, 30.47], [-7.7, 10.69, 30.42], [-8.24, 6.15, 30.26], [-9.12, 8.59, 29.54], [0.52, 3.78, 29.63], [1.39, 1.42, 28.92], [-4.36, 9.06, 28.7], [-5.91, 12.11, 28.68], [4.49, 5.89, 28.47], [1.11, 4.46, 28.28], [-0.95, 1.83, 28.0], [-9.49, 6.38, 27.88], [2.07, 3.34, 27.56], [-6.31, 8.46, 27.28], [-8.46, 5.43, 26.99], [-5.43, 10.68, 26.97], [-7.74, 10.75, 26.89], [3.35, 7.4, 26.94], [-8.6, 8.67, 26.88], [-7.69, 6.41, 25.98]], "relaxed_positions_A": [[-2.51, 10.47, 6.84], [-0.71, 7.25, 6.85], [-6.56, 9.69, 7.77], [-3.1, 6.47, 7.77], [-3.91, 9.05, 8.16], [-5.75, 12.27, 8.17], [-8.95, 5.73, 10.2], [-0.71, 8.95, 10.2], [-6.41, 6.42, 10.79], [-3.26, 9.64, 10.79], [-3.91, 7.13, 11.52], [-5.76, 10.35, 11.52], [-2.53, 10.35, 13.37], [-0.69, 7.13, 13.37], [-6.44, 9.66, 14.05], [-3.22, 6.44, 14.05], [-3.91, 8.98, 14.74], [-5.76, 12.2, 14.74], [-8.98, 5.76, 16.59], [-0.69, 8.98, 16.59], [-6.44, 6.44, 17.27], [-3.22, 9.66, 17.27], [-3.91, 7.13, 17.96], [-5.76, 10.35, 17.96], [-2.52, 10.29, 19.86], [-0.72, 7.19, 19.8], [-6.39, 9.55, 20.54], [-3.31, 6.46, 20.53], [-3.85, 8.96, 21.32], [-5.78, 12.18, 21.07], [-9.06, 5.87, 23.19], [-0.7, 9.01, 23.35], [-6.61, 6.36, 24.39], [-2.94, 9.85, 24.47], [-3.95, 7.18, 24.63], [-5.62, 10.58, 24.01], [3.93, 4.03, 6.84], [-7.15, 7.25, 6.85], [-0.12, 3.25, 7.77], [-9.54, 6.47, 7.77], [2.53, 2.61, 8.16], [0.69, 5.83, 8.17], [3.93, 5.73, 10.2], [-7.15, 8.95, 10.2], [-6.41, 12.86, 10.79], [3.18, 3.2, 10.79], [-10.35, 7.13, 11.52], [0.69, 3.91, 11.52], [3.91, 3.91, 13.37], [-7.13, 7.13, 13.37], [0.0, 3.22, 14.05], [-9.66, 6.44, 14.05], [2.53, 2.53, 14.74], [0.69, 5.76, 14.74], [3.91, 5.76, 16.59], [-7.13, 8.98, 16.59], [0.0, 0.0, 17.27], [3.22, 3.22, 17.27], [-10.35, 7.13, 17.96], [0.69, 3.91, 17.96], [-8.91, 10.33, 19.8], [-7.11, 7.07, 19.9], [-0.09, 3.21, 20.39], [-9.63, 6.38, 20.51], [2.48, 2.5, 21.01], [0.71, 5.69, 20.96], [3.92, 5.76, 23.08], [-7.23, 8.92, 23.42], [0.02, 0.16, 23.41], [3.01, 3.3, 23.38], [-10.5, 7.3, 24.48], [0.68, 4.01, 24.38], [-2.51, 4.03, 6.84], [-0.71, 0.81, 6.85], [-0.12, 9.69, 7.77], [3.34, 6.47, 7.77], [-3.91, 2.61, 8.16], [-5.75, 5.83, 8.17], [-2.51, 5.73, 10.2], [-0.71, 2.51, 10.2], [0.03, 6.42, 10.79], [-3.26, 3.2, 10.79], [2.53, 7.13, 11.52], [-5.76, 3.91, 11.52], [-2.53, 3.91, 13.37], [-0.69, 0.69, 13.37], [-6.44, 3.22, 14.05], [3.22, 6.44, 14.05], [-3.91, 2.53, 14.74], [-5.76, 5.76, 14.74], [-2.53, 5.76, 16.59], [-0.69, 2.53, 16.59], [0.0, 6.44, 17.27], [-3.22, 3.22, 17.27], [2.53, 7.13, 17.96], [-5.76, 3.91, 17.96], [-2.6, 3.96, 19.8], [-0.71, 0.69, 19.73], [-6.38, 3.26, 20.59], [3.25, 6.47, 20.49], [-3.83, 2.57, 21.31], [-5.8, 5.75, 21.39], [-2.64, 5.78, 23.21], [-0.65, 2.66, 22.95], [-0.05, 6.35, 23.28], [-3.02, 3.2, 24.02], [2.31, 7.25, 23.97], [-5.65, 3.76, 24.82], [-5.48, 6.6, 44.41], [-5.12, 4.53, 43.36], [2.15, 5.75, 43.64], [0.39, 8.86, 43.61], [-1.9, 9.07, 43.54], [-5.14, 7.64, 43.26], [-7.43, 4.79, 43.12], [-2.94, 3.44, 42.81], [-4.26, 6.71, 42.19], [0.09, 5.03, 42.27], [-2.04, 2.28, 42.1], [1.03, 7.33, 41.96], [-1.48, 7.66, 41.82], [-2.92, 10.58, 41.71], [-2.26, 5.37, 41.41], [-1.37, 2.91, 40.76], [-4.63, 4.53, 40.8], [-5.54, 7.02, 40.07], [0.35, 8.91, 39.94], [1.74, 6.01, 39.9], [-2.24, 9.04, 39.88], [-5.23, 3.78, 39.51], [-3.18, 6.76, 39.46], [-1.24, 5.07, 39.19], [-6.04, 4.91, 38.65], [-4.14, 3.2, 38.4], [-2.13, 6.16, 38.36], [1.35, 7.39, 37.99], [-2.64, 10.4, 38.01], [-1.21, 7.45, 37.96], [-1.75, 2.96, 37.79], [-2.78, 5.48, 37.06], [-6.0, 7.09, 37.08], [-4.97, 4.57, 36.35], [2.01, 5.84, 36.18], [0.59, 8.79, 36.13], [-1.87, 9.0, 36.15], [-5.35, 7.77, 35.78], [-7.36, 4.8, 35.74], [-2.82, 3.31, 35.49], [-4.5, 6.66, 34.92], [0.03, 5.16, 34.67], [-1.98, 2.19, 34.63], [0.99, 7.4, 34.26], [-1.47, 7.61, 34.28], [-2.9, 10.57, 34.22], [-2.35, 5.4, 34.06], [-1.33, 2.88, 33.33], [-4.55, 4.49, 33.35], [-5.57, 7.01, 32.62], [0.32, 8.96, 32.45], [1.75, 6.0, 32.4], [-2.23, 9.01, 32.42], [-5.2, 3.8, 32.05], [-3.18, 6.77, 32.01], [-1.28, 5.05, 31.76], [-6.09, 4.9, 31.22], [-4.14, 3.22, 30.95], [-2.1, 6.19, 30.91], [1.36, 7.39, 30.52], [-2.65, 10.41, 30.55], [-1.23, 7.51, 30.5], [-1.77, 3.0, 30.3], [-2.7, 5.47, 29.6], [-5.99, 7.1, 29.67], [-5.05, 4.6, 29.0], [1.98, 5.83, 28.74], [0.59, 8.78, 28.66], [-1.87, 9.02, 28.57], [-5.28, 7.74, 28.36], [-7.47, 4.82, 28.19], [-3.05, 3.36, 28.18], [-4.41, 6.55, 27.68], [-0.01, 5.14, 27.35], [-2.26, 2.34, 27.15], [0.98, 7.35, 26.88], [-1.33, 7.56, 26.88], [-2.85, 10.61, 26.35], [-2.31, 5.55, 26.9], [-2.18, 3.25, 25.81], [0.96, 3.38, 44.41], [-11.56, 7.75, 43.36], [-4.29, 8.98, 43.64], [-6.05, 12.08, 43.61], [4.55, 5.85, 43.54], [1.31, 4.42, 43.26], [-0.98, 1.57, 43.12], [-9.38, 6.66, 42.81], [2.18, 3.49, 42.19], [-6.35, 8.25, 42.27], [-8.48, 5.5, 42.1], [-5.41, 10.55, 41.96], [-7.92, 10.88, 41.82], [3.52, 7.36, 41.71], [-8.71, 8.59, 41.41], [-7.81, 6.13, 40.76], [-11.07, 7.75, 40.8], [0.9, 3.8, 40.07], [-6.09, 12.13, 39.94], [-4.7, 9.23, 39.9], [4.2, 5.82, 39.88], [-11.67, 7.0, 39.51], [3.26, 3.54, 39.46], [-7.68, 8.29, 39.19], [0.4, 1.69, 38.65], [-10.58, 6.42, 38.4], [-8.57, 9.38, 38.36], [-5.09, 10.61, 37.99], [3.81, 7.18, 38.01], [-7.65, 10.67, 37.96], [-8.19, 6.18, 37.79], [-9.22, 8.7, 37.06], [0.44, 3.87, 37.08], [-11.42, 7.79, 36.35], [-4.43, 9.06, 36.18], [-5.85, 12.01, 36.13], [4.57, 5.78, 36.15], [1.09, 4.55, 35.78], [-0.92, 1.58, 35.74], [-9.26, 6.53, 35.49], [1.94, 3.44, 34.92], [-6.41, 8.38, 34.67], [-8.42, 5.42, 34.63], [-5.45, 10.63, 34.26], [-7.91, 10.83, 34.28], [3.54, 7.35, 34.22], [-8.79, 8.62, 34.06], [-7.77, 6.1, 33.33], [-10.99, 7.71, 33.35], [0.87, 3.79, 32.62], [-6.12, 12.18, 32.45], [-4.69, 9.22, 32.4], [4.21, 5.79, 32.42], [-11.64, 7.03, 32.05], [3.26, 3.55, 32.01], [-7.72, 8.27, 31.76], [0.36, 1.68, 31.21], [-10.58, 6.43, 30.95], [-8.55, 9.38, 30.89], [-5.12, 10.61, 30.56], [3.82, 7.21, 30.52], [-7.69, 10.7, 30.46], [-8.24, 6.17, 30.3], [-9.12, 8.59, 29.59], [0.53, 3.8, 29.68], [1.39, 1.43, 28.98], [-4.37, 9.07, 28.74], [-5.91, 12.12, 28.7], [4.49, 5.9, 28.51], [1.13, 4.48, 28.33], [-0.95, 1.84, 28.04], [-9.49, 6.4, 27.92], [2.09, 3.36, 27.61], [-6.31, 8.46, 27.31], [-8.47, 5.45, 27.03], [-5.43, 10.67, 27.01], [-7.74, 10.76, 26.93], [3.37, 7.4, 26.95], [-8.61, 8.69, 26.94], [-7.71, 6.42, 26.01]], "largest_force_eV_per_A": 0.07}, "run_times": ["structure search with the learned potential PET-MAD and D3 (268 atoms): 612 s on 16 vCPUs (AMD EPYC).", "r²SCAN+rVV10 potentials and edges of a bulk crystal in our DFT code, 2 runs (12 to 32 atoms): 12 to 19 s each on 16 vCPUs (Intel Xeon).", "HSE06 band edges of a bulk crystal in our DFT code (12 atoms): 14 s on 16 vCPUs (AMD EPYC).", "HSE06 band edges of a bulk crystal in our DFT code (32 atoms): 12 s on 60 vCPUs (AMD EPYC).", "r²SCAN+rVV10 relaxation of a slab in our DFT code, 3 runs (108 to 268 atoms): 72 to 1,885 s each on 16 vCPUs (AMD EPYC, Intel Xeon).", "r²SCAN+rVV10 single point of a slab in our DFT code, 3 runs (108 to 268 atoms): 109 to 817 s each on 16 vCPUs (AMD EPYC)."]}